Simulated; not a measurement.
{"material": "Pm-3n Mo₃Si(100) on I4/mmm Ca₄Bi₂O(001)", "family": "metals on semiconductors and insulators", "design": {"substrate": "Ca4Bi2O", "film": "Mo3Si", "fit": 1}, "method": "One abrupt interface between two stoichiometric slabs in vacuum, at 0 K, with the film strained to the substrate. Indices are on the axes of each space group's standard setting. Each crystal was relaxed beforehand in r²SCAN+rVV10 in VASP. The learned potential PET-MAD ranked its faces and endings, and with D3 chose the arrangement, and but for magnetic metals and some other magnets set the film's thinning and inner displacements and each slab's far face, which DFT holds as they are. r²SCAN+rVV10 in our DFT code (PAW, 480 eV, dipole correction) relaxed up to 6 Å on each side of the interface, and the same atoms of each slab alone, for up to three pairs of endings. The values are those of the pair with the highest work of separation less the cost of its two cuts, which is the potential's less what the bare slabs gain in DFT. Band edges are those of the unstrained bulk crystals in HSE06, plus any spin–orbit shift from r²SCAN in VASP, lined up by the atoms' potentials in each slab's middle, and followed to the interface along any field there.", "check_against_measurements": {"summary": "The barriers were compared with published measurements on 249 pairs, whatever face was measured and with a pair's two barriers related by its measured gap, and were 0.45 eV off for electrons and 0.53 for holes (root mean square), with the largest misses on wide gaps. Their differences between two substrates under one metal beat predicting none, though for electrons only narrowly without the gaps of over 5 eV, but those between two metals on one substrate didn't: they were 0.44 eV off against 0.38, though 70% of those measured at 0.2 eV or more had the right sign. The works were compared with those of 62 pairs, mostly from liquid drops on ceramics or glass and then raised by 28% (the median by which the solid metals' calculated surface energies exceed their liquids' measured surface tensions), and were 0.76 J/m² too high on average, most of all on nitrides, SiC and diamond, and their differences were worse than predicting none (1.04 against 0.54 J/m²). The dipole is unchecked. Where two metals' barriers were calculated to differ by 0.65 eV or more, the measured difference was typically a third of that, so a ranking of metals is the calculation's, and may not hold in real contacts. The 25 electron barriers that were calculated at 0.6 eV or less, with 1.5 eV or more for holes, were 0.5 eV too low on average. About a fifth of the library was added after this comparison: most of its magnets, ordered alloys and semimetals, every crystal of over 24 atoms, and those with Pr, Nd or a noble gas. Eleven electron barriers with those metals, seven of them Cr's, were then 0.77 eV off, or 0.43 without Cr on BN, which was 2.2 eV too low. Three more were stopped unfinished.", "properties": {"electron barrier": {"bar": "missed, with an error in a change of substrate of 0.63 eV, against a bar of 0.40 and 1.31 for predicting no change", "least_change_taken_as_resolved": "0.65 eV"}, "hole barrier": {"bar": "missed, with an error in a change of substrate of 0.80 eV, against a bar of 0.40 and 1.71 for predicting no change", "least_change_taken_as_resolved": "0.8 eV"}}, "failed": {"a barrier's change between two metals on one substrate": "an error of 0.44 eV, against a bar of 0.40 and 0.38 for predicting no change", "work of separation": "an error in a change of 1.04 J/m², against a bar of 0.45 and 0.54 for predicting no change"}}, "known_limit": "Against measurements of liquid metals on crystals with a gap, this method's works of separation did worse than predicting no change. They are those of ideal, clean faces, and can be many times the measured ones, above all on diamond, SiC and nitrides. Our DFT code often warns that a k-mesh, which is shifted off Γ, lacks the crystal's symmetry. For 107 bulk crystals with that warning, the HSE06 gaps were within 0.1 eV of VASP's. Its effect on the slabs is untested.", "warnings": ["Nothing tests how far the two crystals would react in time, or whether this interface could be grown. Other faces, endings or oxygen contents can give very different values."], "caution": "Some of these results are doubtful; see the notes after them.", "substrate": {"formula": "Ca4Bi2O", "space_group": "I4/mmm", "lattice_lengths_A": [4.722, 4.722, 16.466], "face": "(001)", "cells_in_the_ending": 1, "outer_planes_before_relaxing": "Ca, Bi at 0.4 Å, Ca₂O at 2.7 Å", "on_the_relaxed_bare_face": "each element's outermost atom lies at a depth of 0.0 Å for Ca, 0.2 Å for Bi and 2.5 Å for O", "hse06_gap_eV": 0.92, "r2scan_rvv10_gap_without_spin_orbit_coupling_eV": 1.15, "spin_orbit_coupling_included": true, "bare_ionisation_energy_eV": 3.53, "bare_electron_affinity_eV": 2.61}, "film": {"formula": "Mo3Si", "space_group": "Pm-3n", "lattice_lengths_A": [4.884, 4.884, 4.884], "face": "(100)", "cells_in_the_ending": 1, "outer_planes_before_relaxing": "Mo, Mo₂Si at 1.2 Å, Mo at 2.4 Å", "on_the_relaxed_bare_face": "each element's outermost atom lies at a depth of 0.0 Å for Mo and 1.0 Å for Si", "note": "The lattice lengths are the unstrained crystal's, and the bare levels the strained film's.", "bare_work_function_eV": 4.05}, "fit": "1 cell of Mo₃Si(100) on 1 of Ca₄Bi₂O(001), with [001] along [010], in 22.3 Å² and 41 atoms; the film is strained by −3.3% and −3.3% in the plane and +1.6% along its normal", "values": {"electron_barrier_eV": 1.38, "hole_barrier_eV": -0.45, "work_of_separation_J_per_m2": 1.84, "shortest_distance_across_A": 2.81, "interface_dipole_eV": 0.06}, "standard_errors": {"work_of_separation_J_per_m2": 0.01, "electron_barrier_eV": 0.65, "hole_barrier_eV": 0.65, "interface_dipole_eV": 0.97, "shortest_distance_across_A": 0.11}, "definitions": {"electron_barrier_eV": "The substrate's conduction edge less the Fermi level.", "hole_barrier_eV": "The Fermi level less the substrate's valence edge.", "work_of_separation_J_per_m2": "The energy to part the interface into two relaxed slabs, with the film still strained.", "shortest_distance_across_A": "The shortest distance between an atom of the substrate and one of the film.", "interface_dipole_eV": "How far joining raises the film's levels against the substrate's, from where a common vacuum level puts them.", "standard_errors": "Rough allowances for tied endings, a field in a slab, charge in r²SCAN's bands or a semimetal's gap on the k-mesh. They aren't statistical, and leave out the method's own error."}, "search": ["the learned potential PET-MAD, with D3's dispersion, relaxed 32 placings of 2 pairs of endings, and has a work of separation of 1.88 J/m² for this one", "Ca₄Bi₂O ends, before relaxing and in one cell of its face, in Ca, Bi at 0.4 Å, Ca₂O at 2.7 Å", "Mo₃Si ends, before relaxing and in one cell of its face, in Mo, Mo₂Si at 1.2 Å, Mo at 2.4 Å"], "other_endings": ["in the same DFT with Mo₃Si ending in Mo₂Si, Mo at 1.2 Å, Mo₂Si at 2.4 Å, which ranks 0.03 J/m² behind: electron barrier 0.45 eV, hole barrier 0.47 eV, dipole +1.78 eV and work of separation 1.82 J/m², with a bare work function of 4.84 eV for Mo₃Si and Mo–Bi nearest across (its joined cell's furthest atom, of O, moved 0.21 Å)", "another pair of endings ties with the first, in this ranking or in the potential's alone, so its values could have come first"], "bonding": "shortest distance across 2.81 Å (Mo–Bi, the film's atom first); contacts within 1.17 times their covalent radii and 0.7 Å of both atoms' shortest: Mo–Bi 4.5 per nm² at 2.81 Å, Mo–Ca 9.0 per nm² at 3.30 Å", "structure": {"cell_A": [[4.722, 0.0, 0.0], [0.0, 4.722, 0.0], [0.0, 0.0, 50.4]], "symbols": "Ca Bi Ca Ca O Bi Ca Ca Bi Ca Ca O Bi Ca Ca Bi Ca Ca O Bi Ca Mo Mo Si Mo Mo Mo Si Mo Mo Mo Si Mo Mo Mo Si Mo Mo Mo Si Mo", "substrate_atoms": 21, "positions_from_the_learned_potential_A": [[4.72, 0.0, 7.68], [2.36, 2.36, 7.82], [2.36, 4.72, 10.2], [4.72, 2.36, 10.21], [4.72, 4.72, 10.14], [2.36, 2.36, 12.52], [0.0, 0.0, 12.89], [2.36, 2.36, 15.75], [0.0, 0.0, 16.12], [0.0, 2.36, 18.44], [2.36, 0.0, 18.44], [2.36, 2.36, 18.44], [0.0, 0.0, 20.76], [2.36, 2.36, 21.13], [0.0, 0.0, 23.99], [2.36, 2.36, 24.36], [2.36, 0.0, 26.62], [0.0, 2.36, 26.61], [0.0, 4.72, 26.41], [2.36, 2.36, 28.94], [0.0, 0.0, 29.9], [0.02, 1.18, 42.6], [0.02, 3.58, 42.6], [2.38, 0.02, 42.72], [2.38, 2.38, 41.71], [1.2, 0.02, 40.28], [3.55, 0.02, 40.28], [0.02, 2.38, 40.28], [2.38, 2.38, 39.11], [0.02, 1.2, 37.85], [0.01, 3.56, 37.85], [2.38, 0.02, 37.85], [2.38, 2.38, 36.63], [1.2, 0.02, 35.38], [3.55, 0.02, 35.38], [0.02, 2.38, 35.39], [2.38, 2.38, 34.15], [0.02, 1.19, 32.98], [0.01, 3.57, 32.98], [2.38, 0.02, 32.74], [2.37, 2.37, 31.73]], "relaxed_positions_A": [[4.72, 0.0, 7.68], [2.36, 2.36, 7.82], [2.36, 4.72, 10.2], [4.72, 2.36, 10.21], [4.72, 4.72, 10.14], [2.36, 2.36, 12.52], [0.0, 0.0, 12.89], [2.36, 2.36, 15.75], [0.0, 0.0, 16.12], [0.0, 2.36, 18.44], [2.36, 0.0, 18.44], [2.36, 2.36, 18.44], [0.0, 0.0, 20.76], [2.36, 2.36, 21.13], [0.0, 0.0, 23.99], [2.36, 2.36, 24.36], [2.36, 0.0, 26.61], [0.0, 2.36, 26.61], [0.0, 4.72, 26.41], [2.36, 2.37, 28.95], [0.0, 0.01, 29.89], [0.01, 1.18, 42.65], [0.01, 3.57, 42.65], [2.37, 0.01, 42.77], [2.37, 2.38, 41.76], [1.2, 0.01, 40.33], [3.55, 0.01, 40.33], [0.01, 2.38, 40.33], [2.37, 2.37, 39.16], [0.01, 1.19, 37.9], [0.01, 3.56, 37.9], [2.37, 0.01, 37.9], [2.37, 2.38, 36.66], [1.19, 0.01, 35.4], [3.55, 0.01, 35.4], [0.01, 2.38, 35.41], [2.37, 2.38, 34.2], [0.01, 1.19, 32.97], [0.01, 3.56, 32.98], [2.37, 0.01, 32.74], [2.37, 2.37, 31.76]], "largest_force_eV_per_A": 0.03}, "notes_on_the_results": {"warnings": ["The Fermi level has reached r²SCAN's own valence band, whose carriers hold it back, so the barriers are less sure. The edges are read just behind the relaxed atoms.", "A negative barrier's size isn't reliable, since the edges were corrected after the charge had settled, and the k-mesh misses the band's extremum. It means that there is little or no barrier, and that the other is about the gap."]}, "run_times": ["structure search with the learned potential PET-MAD and D3 (41 atoms): 115 s on 16 vCPUs (AMD EPYC).", "r²SCAN+rVV10 potentials and edges of a bulk crystal in our DFT code (7 atoms): 9 s on 16 vCPUs (Intel Xeon).", "HSE06 band edges of a bulk crystal in our DFT code (7 atoms): 7 s on 16 vCPUs (AMD EPYC).", "r²SCAN+rVV10 relaxation of a slab in our DFT code, 5 runs (20 to 41 atoms): 33 to 97 s each on 16 vCPUs (AMD EPYC).", "r²SCAN+rVV10 single point of a slab in our DFT code, 5 runs (20 to 41 atoms): 20 to 115 s each on 16 vCPUs (AMD EPYC, Intel Xeon)."]}